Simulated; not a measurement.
{"formula": "KPuGeSe4", "space_group": "P2_1", "property": "orbital make-up of the electronic states", "method": {"name": "r²SCAN+rVV10, with Löwdin's projections of the states", "program": "our DFT code", "known_error": "In our tests on 61 crystals, our DFT code and VASP agreed within 0.05 eV on a centre and 1 point on a share nine times in ten, but another choice of orbitals often changes a share by 10 to 60% of itself, and typically moves a centre by 0.1 eV, or by 0.3 for an early metal's d and 0.7 for a metal's p."}, "notes": ["Our DFT code projects the states on free atoms' orbitals, made orthogonal by Löwdin's method, and our own script averages over energy, so counts and shares are approximate.", "A shell's centre is the mean energy of the middle 80% of its filled states, over all its element's atoms, and its marks are the means around their 10% and 90% points. Its count includes its share of the bonds, so a formally empty shell has one too.", "Energies are from the valence-band top, and states are counted down to −12 eV, or −17 for K 3p, Pu 6d, Ge 4s, Ge 4p and Se 4p. A shell may have gaps between its marks, so its centre is a mean and needn't be a level. Weight in a distant band can pull a mark far out, and the centre too.", "In reality the 5f states of Pu are much changed by spin–orbit coupling and by correlation, which are left out, so their figures are only a rough guide.", "The shares of the highest filled and the lowest empty state are means over any states that are degenerate with them. Those within 0.3 eV can differ, since a flatter band nearby can outweigh that state.", "The rest of the states lies in shells that aren't named, such as most elements' outer s, or in no orbital, as between the atoms. Most metals' empty p shells aren't projected on, so their neighbours' counts and shares take in part of that weight.", "The d shell of Pu is wide enough to take in part of the neighbours' states, so its weight in the filled states can be too high.", "These states are calculated without spin–orbit coupling, which would split Se 4p.", "The remaining notes are on the crystal's structure and ground state.", "A partly filled 5f shell has several states in r²SCAN, and a calculation can end in one that is up to 0.1 eV per atom above the lowest, with another gap and another ranking of the magnetic orders.", "r²SCAN puts the filled 5f levels of plutonium too high and the empty ones too low, so the real gap may be much wider than r²SCAN's.", "With spin–orbit coupling a gap in r²SCAN+rVV10 is usually too narrow, so it needn't be nearer the real one than the gap without.", "r²SCAN+rVV10 can choose the wrong magnetic order, or give one to a crystal that really has none."], "caution": "The crystal's structure or ground state is in some doubt; see the notes after the results.", "values": {"filled_shells": {"K 3p": {"electrons_per_atom": 6.0, "centre_eV": -13.99, "lower_mark_eV": -14.2, "upper_mark_eV": -13.8}, "Pu 6d": {"electrons_per_atom": 1.9, "centre_eV": null, "lower_mark_eV": null, "upper_mark_eV": -1.5}, "Pu 5f": {"electrons_per_atom": 5.3, "centre_eV": -0.72, "lower_mark_eV": -1.8, "upper_mark_eV": -0.1}, "Ge 4s": {"electrons_per_atom": 1.2, "centre_eV": -9.94, "lower_mark_eV": -14.3, "upper_mark_eV": -7.3}, "Ge 4p": {"electrons_per_atom": 2.3, "centre_eV": null, "lower_mark_eV": null, "upper_mark_eV": -3.1}, "Se 4p": {"electrons_per_atom": 4.5, "centre_eV": -2.5, "lower_mark_eV": -4.9, "upper_mark_eV": -1.2}}, "shares_within_0.3_eV_of_the_valence_band_top_percent": {"Pu 5f": 89, "Se 4p": 9, "Pu 6d": 1, "the rest": 1}, "shares_within_0.3_eV_of_the_conduction_band_bottom_percent": {"Pu 5f": 88, "Se 4p": 8, "Pu 6d": 2, "the rest": 1}, "shares_of_the_highest_filled_state_percent": {"Pu 5f": 79, "Se 4p": 18, "Pu 6d": 1, "the rest": 1}, "shares_of_the_lowest_empty_state_percent": {"Pu 5f": 91, "Se 4p": 4, "Pu 6d": 2, "Ge 4p": 1, "Ge 4s": 1, "the rest": 1}, "other_spins_edge_below_the_valence_band_top_eV": 0.66, "other_spins_edge_above_the_conduction_band_bottom_eV": 0.69, "top_and_bottom_have_opposite_spins": false}, "structure": {"cell": {"a": 6.814, "b": 7.015, "c": 8.83, "beta": 107.87}, "sites": [["K", "2a", 0.2517, 0, 0.4395], ["Pu", "2a", 0.2641, 0.0114, 0.9415], ["Ge", "2a", 0.2828, 0.472, 0.1808], ["Se", "2a", 0.0698, 0.4107, 0.9198], ["Se", "2a", 0.0849, 0.4686, 0.3539], ["Se", "2a", 0.4662, 0.7295, 0.7698], ["Se", "2a", 0.4875, 0.7481, 0.2135]], "relaxed_in": "r²SCAN+rVV10", "starting_structure": "a guess, made by putting other elements into another crystal's structure, and relaxing or resizing it with learned potentials"}, "ground_state": {"method": "r²SCAN+rVV10", "program": "our DFT code", "energy_above_hull_meV_per_atom": 0, "magnetic_order": "ferromagnetic", "kind_of_order_is_decided_in_this_method": false}, "notes_on_the_results": {"notes": ["Part of Pu 6d lies far down, among the s bands, which pull its lower mark down to −13.1 eV, and can pull its centre too, which comes out at −4.73 eV, so neither is given as a value.", "Part of Ge 4p lies far down, among the s bands, which pull its lower mark down to −12.8 eV, and can pull its centre too, which comes out at −6.00 eV, so neither is given as a value.", "The highest energy at which K 3p holds most of the states is −13.72 eV, and the next band begins 0.60 eV above that.", "The remaining notes are on the crystal's structure and ground state.", "The ground state's moments on plutonium are the spins alone, without the orbital moments that spin–orbit coupling brings. The real moments on plutonium, and their order, may be quite different, or they may vanish.", "The magnetic order is undecided, since the lowest states are too close to rank with confidence."]}, "run_times": {"this_property": ["Our DFT code, r²SCAN+rVV10 single point with density of states (14 atoms, 80 k-points, 504-point k-mesh for the density of states, spin-polarised): 9.3 min on 16 vCPUs (Intel Xeon)."]}}